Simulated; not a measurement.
{"formula": "Mn2Ni9Bi", "space_group": "P4/mmm", "property": "Bader charges", "method": {"name": "r²SCAN, with Bader's analysis of the density", "program": "our DFT code", "known_error": "In our tests on over 100 crystals, our DFT code's and VASP's mean charges of an element differed by 0.01 e in the median, and by about 0.3 e at most, in perchlorates, where our DFT code's match a calculation with all the electrons."}, "notes": ["Sites are numbered by element in the order of the structure's list, and are given only where an element's atoms differ by 0.05 e or more.", "A Bader charge is not an oxidation state: in a salt it's usually smaller, and in an alloy it also counts how the atoms share the space.", "Our own script averages the atoms' charges, and gives any maximum of the density on a bond between two like atoms of a non-metal or metalloid to those atoms.", "Electrons between the atoms, as in an electride, count as an atom's unless the density has a maximum there.", "The values leave out spin–orbit coupling.", "The remaining notes are on the crystal's structure and ground state.", "r²SCAN can give a metal moments that are too large, or that the real one lacks, and can choose the wrong order."], "structure": {"cell": {"a": 3.649, "c": 10.837}, "sites": [["Mn", "2g", 0, 0, 0.3433], ["Ni", "1c", 0.5, 0.5, 0], ["Ni", "2e", 0, 0.5, 0.5], ["Ni", "2h", 0.5, 0.5, 0.3398], ["Ni", "4i", 0, 0.5, 0.1842], ["Bi", "1a", 0, 0, 0]], "relaxed_in": "r²SCAN", "starting_structure": "a guess, made by putting other elements into a known structure and scaling its cell"}, "values": {"mean_charges_e": {"Mn": 0.69, "Ni": -0.18, "Bi": 0.27}, "charges_of_unlike_sites_e": {"Ni1": -0.15, "Ni2": -0.25, "Ni3": -0.17, "Ni4": -0.16}, "mean_basin_volumes_Å3": {"Mn": 10.2, "Ni": 11.8, "Bi": 17.8}}, "ground_state": {"method": "r²SCAN", "program": "our DFT code", "energy_above_hull_meV_per_atom": 87, "magnetic_order": "ferromagnetic"}, "run_times": {"this_property": ["Our DFT code, r²SCAN single point with Bader charges (12 atoms, 588 k-points, spin-polarised): 1.8 min on 16 vCPUs (Intel Xeon)."]}}